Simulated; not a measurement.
{"property": "how strain changes a point defect's energies", "host": "rock-salt MgO", "formula": "MgO", "defect": "Mn on a site of Mg", "symbol": "Mn_Mg", "method": "Plane-wave PAW DFT, in a supercell of 160 sites with one k-point away from Γ, Gaussian smearing of 0.01 eV and no symmetry, at 0 K and without vibrations, dispersion or spin–orbit coupling. Each charge starts from its own lowest site, structure and spin, which a search of many sites, rebonded shapes and random moves had found in r²SCAN and HSE06, without strain. HSE06 relaxed the atoms to 0.005 eV/Å without strain, and to 0.01 at each strain of the series. DD-r²SCAN and r²SCAN each moved the atoms again, without strain. Each method has its own lattice and elastic constants, and its cutoff's middle is 510 eV in HSE06, 570 eV in DD-r²SCAN and 570 eV in r²SCAN. DD-r²SCAN is a dielectric-dependent global hybrid on r²SCAN, whose 33.3% of exact exchange is the inverse of r²SCAN's optical permittivity. G₀W₀ gives only the slope of the host's gap, on r²SCAN's orbitals and lattice and among 6×6×6 k-points. Each relaxed cell was searched for lower electronic states, with an open shell's net spin held. A strained one starts from the unstrained structure and magnetic order, so another form may come lower under strain. Dipoles come from the stress less the perfect supercell's, averaged over the defect's own symmetry. Charged formation energies have Kumagai and Oba's correction, with r²SCAN's static permittivity and its slope in the strain. Their dipoles take the band edge's own slope, in place of the program's estimated offset.", "known_error": "Against measurements, and as a share of their mean size, HSE06 missed the volumes of 12 dopants in Si, Ge, GaAs and diamond by 20% on average, the pressure shifts of 16 levels in Si, Ge, GaAs and InP by 19%, and the traceless dipoles of 6 defects in Si and diamond by 26%, with every clear sign right. Most of those levels' shifts are largely the band's own. No other host was checked, and so no oxide or nitride.", "definitions": "Strain and stress are positive in tension. The conventional cell's a lies along x and its b in the plane of x and y, and tensors are listed as xx, yy, zz, yz, xz and xy. The elastic dipole is minus the formation energy's slope in the strain, with the atoms' chemical potentials fixed. The relaxation volume is that energy's slope in the pressure, where 1 Å³ is 6.24 meV/GPa. It's the crystal's change of volume at a fixed number of sites. An atom's listed neighbours are only its nearest, and may leave out bonds that are over about a tenth longer. A charged defect's values depend on where its electrons go, and have the Fermi level tied to the valence band's top unless they name the conduction band. Where a strain splits either edge, dipoles and slopes take its mean, while the series takes the highest valence state and the lowest conduction one. Under biaxial strain the crystal is a film on the named plane with a free face, and under uniaxial stress a bar along the named direction with free sides, both by linear elasticity. Slopes are for the printed orientation under each equivalent plane or direction. The series takes at each sign the one that lowers the energy most, as if the defect could turn. Each charge is oriented and turned by itself, so the difference of two charges' printed slopes needn't be a level's.", "notes": ["All the methods share a supercell and k-point that needn't have the host's symmetry. Where an unpaired electron has nearly equal orbitals to choose from, that can pick one or turn the dipole."], "host_crystal": {"space_group": "Fm-3m", "a_b_c_Å": {"HSE06": [4.202, 4.202, 4.202], "DD-r²SCAN": [4.166, 4.166, 4.166], "r²SCAN": [4.204, 4.204, 4.204]}, "volume_per_atom_Å3": {"HSE06": 9.27, "DD-r²SCAN": 9.04, "r²SCAN": 9.29}, "bulk_modulus_GPa": {"HSE06": 167, "DD-r²SCAN": 181, "r²SCAN": 167}, "elastic_constants_in_HSE06_GPa": {"C11": 306, "C12": 97, "C44": 155}, "band_gap_eV": {"HSE06": 6.55, "DD-r²SCAN": 8.94, "r²SCAN": 5.69}, "gap_under_pressure_meV_per_GPa": {"HSE06": 64.5, "DD-r²SCAN": 64.7, "r²SCAN": 61.2, "G₀W₀": 73.0}, "dipole_to_add_per_unit_charge_for_the_conduction_band_in_HSE06_eV": [10.8, 10.8, 10.8, 0.0, 0.0, 0.0]}, "states": [{"charge": 2, "net_spin_μB": 3, "structure_in_HSE06": {"point_group_within_0.04_Å": "m-3m", "in_words": "One Mn has 6 O at 1.93 Å, and lies on a site of Mg, which in the perfect crystal has 6 neighbours at a mean 2.10 Å. The largest moments, in μB, are 2.87 on Mn.", "nearest_atoms_Å": ["Mn 0.00 0.00 0.00", "O -1.93 0.00 0.00", "O 0.00 1.93 0.00", "O 0.00 0.00 -1.93", "O 0.00 0.00 1.93", "O 0.00 -1.93 0.00", "O 1.93 0.00 0.00"]}, "Bader_charges_and_volumes_in_HSE06": "Mn +2.02 e and 6.6 Å³; the perfect host's Mg +1.74 e and 4.5 Å³; the perfect host's O -1.74 e and 14.1 Å³", "elastic_dipole_eV": {"HSE06": [0.4, 0.4, 0.4, 0.0, 0.0, 0.0], "DD-r²SCAN": [0.2, 0.2, 0.2, 0.0, 0.0, 0.0], "r²SCAN": [0.7, 0.7, 0.7, 0.0, 0.0, 0.0]}, "relaxation_volume_Å3": {"HSE06": 0.4, "DD-r²SCAN": 0.2, "r²SCAN": 0.7}, "relaxation_volume_with_the_Fermi_level_at_the_conduction_band_Å3": {"HSE06": 21.0, "DD-r²SCAN": 20.9, "r²SCAN": 20.3}, "slopes_of_the_formation_energy": {"meV_per_%_of_biaxial_strain": {"(0 0 1), (0 1 0), (1 0 0)": {"HSE06": -5, "DD-r²SCAN": -3, "r²SCAN": -10}}, "meV_per_%_of_strain_under_uniaxial_stress": {"[1 1 0], [1 -1 0], [1 0 -1], [0 1 1], [1 0 1], [0 1 -1]": {"HSE06": -2, "DD-r²SCAN": -1, "r²SCAN": -5}}}}, {"charge": 1, "net_spin_μB": 4, "structure_in_HSE06": {"point_group_within_0.04_Å": "4/mmm", "in_words": "One Mn has 4 O at 1.98 Å and 2 O at 2.16 Å, and lies on a site of Mg, which in the perfect crystal has 6 neighbours at a mean 2.10 Å. The largest moments, in μB, are 3.63 on Mn.", "nearest_atoms_Å": ["Mn 0.00 0.00 0.00", "O -1.98 0.00 0.00", "O 0.00 1.98 0.00", "O 0.00 -1.98 0.00", "O 1.98 0.00 0.00", "O 0.00 0.00 -2.16", "O 0.00 0.00 2.16"]}, "Bader_charges_and_volumes_in_HSE06": "Mn +1.82 e and 7.6 Å³", "elastic_dipole_eV": {"HSE06": [-1.2, -1.2, 4.4, 0.0, 0.0, 0.0], "DD-r²SCAN": [-1.2, -1.2, 4.6, 0.0, 0.0, 0.0], "r²SCAN": [-1.1, -1.1, 4.6, 0.0, 0.0, 0.0]}, "relaxation_volume_Å3": {"HSE06": 0.6, "DD-r²SCAN": 0.6, "r²SCAN": 0.8}, "relaxation_volume_with_the_Fermi_level_at_the_conduction_band_Å3": {"HSE06": 10.9, "DD-r²SCAN": 11.0, "r²SCAN": 10.6}, "slopes_of_the_formation_energy": {"meV_per_%_of_biaxial_strain": {"(0 0 1)": {"HSE06": 53, "DD-r²SCAN": 52, "r²SCAN": 50}, "(0 1 0), (1 0 0)": {"HSE06": -39, "DD-r²SCAN": -41, "r²SCAN": -42}}, "meV_per_%_of_strain_under_uniaxial_stress": {"[1 1 0], [1 -1 0]": {"HSE06": 25, "DD-r²SCAN": 24, "r²SCAN": 24}, "[1 0 -1], [0 1 1], [1 0 1], [0 1 -1]": {"HSE06": -19, "DD-r²SCAN": -19, "r²SCAN": -20}}}}, {"charge": 0, "net_spin_μB": 5, "structure_in_HSE06": {"point_group_within_0.04_Å": "m-3m", "in_words": "One Mn has 6 O at 2.16 Å and 12 Mg at 2.98 Å, and lies on a site of Mg, which in the perfect crystal has 6 neighbours at a mean 2.10 Å. The largest moments, in μB, are 4.44 on Mn.", "nearest_atoms_Å": ["Mn 0.00 0.00 0.00", "O -2.16 0.00 0.00", "O 0.00 2.16 0.00", "O 0.00 0.00 -2.16", "O 0.00 0.00 2.16", "O 0.00 -2.16 0.00", "O 2.16 0.00 0.00", "Mg 0.00 -2.11 2.11", "Mg -2.11 0.00 -2.11", "Mg 0.00 2.11 -2.11", "Mg 2.11 0.00 2.11", "Mg -2.11 -2.11 0.00", "Mg 2.11 2.11 0.00", "Mg 2.11 0.00 -2.11", "Mg -2.11 2.11 0.00", "Mg -2.11 0.00 2.11", "Mg 0.00 2.11 2.11", "Mg 0.00 -2.11 -2.11", "Mg 2.11 -2.11 0.00"]}, "Bader_charges_and_volumes_in_HSE06": "Mn +1.45 e and 9.0 Å³", "elastic_dipole_eV": {"HSE06": [3.8, 3.8, 3.8, 0.0, 0.0, 0.0], "DD-r²SCAN": [4.4, 4.4, 4.4, 0.0, 0.0, 0.0], "r²SCAN": [3.7, 3.7, 3.7, 0.0, 0.0, 0.0]}, "relaxation_volume_Å3": {"HSE06": 3.7, "DD-r²SCAN": 3.9, "r²SCAN": 3.6}, "slopes_of_the_formation_energy": {"meV_per_%_of_biaxial_strain": {"(0 0 1), (0 1 0), (1 0 0)": {"HSE06": -52, "DD-r²SCAN": -61, "r²SCAN": -51}}, "meV_per_%_of_strain_under_uniaxial_stress": {"[1 1 0], [1 -1 0], [1 0 -1], [0 1 1], [1 0 1], [0 1 -1]": {"HSE06": -25, "DD-r²SCAN": -29, "r²SCAN": -24}}}}], "levels": [{"transition": "(+2/+1)", "above_the_valence_band_eV": {"HSE06": 1.65, "DD-r²SCAN": 2.28, "r²SCAN": 1.42}, "growth_of_its_distance_from_the_valence_band_meV_per_GPa": {"HSE06": 2, "DD-r²SCAN": 3, "r²SCAN": 1}, "growth_of_its_distance_from_the_conduction_band_meV_per_GPa": {"HSE06": 63, "DD-r²SCAN": 62, "r²SCAN": 60}}, {"transition": "(+1/0)", "above_the_valence_band_eV": {"HSE06": 2.67, "DD-r²SCAN": 3.49, "r²SCAN": 2.23}, "growth_of_its_distance_from_the_valence_band_meV_per_GPa": {"HSE06": 19, "DD-r²SCAN": 20, "r²SCAN": 17}, "growth_of_its_distance_from_the_conduction_band_meV_per_GPa": {"HSE06": 45, "DD-r²SCAN": 44, "r²SCAN": 44}}], "agreement_of_the_methods": "Each of the defect's volumes and slopes has 3 methods. Of the 14 that aren't close to zero, they agree on every sign, and their range is a median 7% of the largest size. They agree on the order of the charges' volumes.", "series_in_HSE06": {"hydrostatic_pressure": {"volume_change_%": [-1.5, 0.0, 1.5], "pressure_GPa": [2.59, 0.0, -2.42], "band_gap_eV": [6.718, 6.554, 6.395], "charge_+2": {"change_in_formation_energy_meV": [7, 0, -7], "the_same_at_the_conduction_band_meV": [334, 0, -326], "mean_distance_from_Mn_to_its_6_nearest_O_Å": [1.924, 1.929, 1.934]}, "charge_+1": {"change_in_formation_energy_meV": [10, 0, -10], "the_same_at_the_conduction_band_meV": [174, 0, -169], "mean_distance_from_Mn_to_its_6_nearest_O_Å": [2.031, 2.038, 2.046]}, "charge_0": {"change_in_formation_energy_meV": [59, 0, -56], "mean_distance_from_Mn_to_its_6_nearest_O_Å": [2.147, 2.157, 2.167]}, "(+2/+1)_above_the_valence_band_eV": [1.651, 1.647, 1.645], "(+1/0)_above_the_valence_band_eV": [2.715, 2.666, 2.62]}, "biaxial_strain_on_(0 0 1)_unless_another_is_named": {"strain_%": [-2.0, -1.0, 0.0, 1.0, 2.0], "stress_GPa": [-7.76, -3.63, 0.0, 3.2, 6.02], "volume_change_per_unit_strain": 1.36, "band_gap_eV": [6.792, 6.671, 6.554, 6.392, 6.232], "rise_of_the_valence_top_beyond_its_mean_slope_meV": [51, 29, 0, 15, 28], "charge_+2": {"change_in_formation_energy_meV": [98, 59, 0, 20, 25], "the_same_at_the_conduction_band_meV": [573, 292, 0, -305, -620], "mean_distance_from_Mn_to_its_6_nearest_O_Å": [1.918, 1.924, 1.929, 1.933, 1.936]}, "charge_+1": {"plane": ["(0 0 1)", "(0 0 1)", null, "(0 1 0)", "(0 1 0)"], "change_in_formation_energy_meV": [-55, -24, 0, -26, -55], "the_same_at_the_conduction_band_meV": [182, 93, 0, -188, -377], "mean_distance_from_Mn_to_its_6_nearest_O_Å": [2.031, 2.035, 2.038, 2.047, 2.055]}, "charge_0": {"change_in_formation_energy_meV": [114, 55, 0, -50, -96], "mean_distance_from_Mn_to_its_6_nearest_O_Å": [2.139, 2.148, 2.157, 2.166, 2.175]}, "(+2/+1)_above_the_valence_band_eV": [1.493, 1.564, 1.647, 1.602, 1.567], "(+1/0)_above_the_valence_band_eV": [2.836, 2.745, 2.666, 2.642, 2.625]}, "uniaxial_stress_along_[1 1 0]_unless_another_is_named": {"strain_%": [-1.0, 0.0, 1.0], "stress_GPa": [-3.36, 0.0, 3.15], "volume_change_per_unit_strain": 0.65, "band_gap_eV": [6.59, 6.554, 6.438], "rise_of_the_valence_top_beyond_its_mean_slope_meV": [33, 0, 45], "charge_+2": {"change_in_formation_energy_meV": [67, 0, 86], "the_same_at_the_conduction_band_meV": [138, 0, -146], "mean_distance_from_Mn_to_its_6_nearest_O_Å": [1.926, 1.929, 1.931]}, "charge_+1": {"direction": ["[1 1 0]", null, "[1 0 -1]"], "change_in_formation_energy_meV": [8, 0, 26], "the_same_at_the_conduction_band_meV": [43, 0, -91], "mean_distance_from_Mn_to_its_6_nearest_O_Å": [2.037, 2.038, 2.043]}, "charge_0": {"change_in_formation_energy_meV": [25, 0, -25], "mean_distance_from_Mn_to_its_6_nearest_O_Å": [2.152, 2.157, 2.161]}, "(+2/+1)_above_the_valence_band_eV": [1.588, 1.647, 1.587], "(+1/0)_above_the_valence_band_eV": [2.684, 2.666, 2.616]}}, "run_times": ["HSE06 relaxation and search for lower states of the perfect supercell, in the DFT code (160 atoms): 27 s on one H100.", "HSE06 relaxation and search for lower states, in the DFT code, 3 runs (160 atoms): 24 to 26 s each on one H200.", "HSE06 relaxations and searches for lower states under strain of the perfect supercell, in the DFT code (160 atoms): 40 s on one H100.", "HSE06 relaxations and searches for lower states under strain of the perfect supercell, in the DFT code, 4 runs (160 atoms): 38 to 82 s each on one H200.", "HSE06 relaxations and searches for lower states under strain, in the DFT code, 3 runs (160 atoms): 129 to 158 s each on one H200.", "DD-r²SCAN relaxation and search for lower states of the perfect supercell, in the DFT code (160 atoms): 33 s on one H200.", "DD-r²SCAN relaxation and search for lower states, in the DFT code, 3 runs (160 atoms): 33 to 54 s each on one H200.", "r²SCAN relaxation and search for lower states of the perfect supercell, in the DFT code (160 atoms): 104 s on 8 vCPUs (AMD EPYC).", "r²SCAN relaxation and search for lower states, in the DFT code, 3 runs (160 atoms): 222 to 234 s each on 8 vCPUs (AMD EPYC, Intel Xeon)."]}